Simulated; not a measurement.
{"formula": "RaCo2P2", "space_group": "I4/mmm", "property": "magnetic ground state among collinear orders", "method": {"name": "r²SCAN", "program": "dft", "known_error": "On metals of V to Ni other than oxides and halides in our tests, it told rightly whether a magnet has a net moment or is an antiferromagnet in 82 of 96, made strong magnets' net moments 14% too large on average, and gave moments to 13 of 22 that have no magnetic order."}, "notes": ["The moments are spins alone, and a site's is that within a sphere whose radius is about 0.4 of its atom's shortest bond.", "The values with spin–orbit coupling rest on a further run, with no atom moved and the spins started along c. All the others leave it out.", "The polarisation is averaged over about 0.1 eV.", "Moments that are too large can reverse the polarisation's sign, as they do in iron.", "Nearly all the compounds of Ra from which the hull is built are copies of like elements' compounds, so a missing competing phase is likelier than usual.", "In our tests r²SCAN made most magnetic metals' net moments too large, a few by over half. A weak moment can be several times too large, and even a large one may not be real."], "caution": "Some of these results are doubtful; see the notes after them.", "values": {"magnetic_order": "ferromagnetic", "kind_of_order_is_decided_in_this_method": false, "net_moment_μB_per_formula_unit": 1.09, "magnetisation_T": 0.14, "site_moments_μB": {"Co": 0.57}, "spin_polarisation_at_fermi_level_percent": 41, "with_spin_orbit": {"sizes_of_spin_moments_μB": {"Co": 0.56}, "net_spin_moment_μB_per_formula_unit": 1.04}, "without_it_on_the_same_k_points": {"sizes_of_spin_moments_μB": {"Co": 0.56}, "net_spin_moment_μB_per_formula_unit": 1.04}, "list_of_orders": [{"order": "parallel spins", "energy_meV_per_magnetic_atom": 0}, {"order": "spins opposed in none of the Co–Co pairs at 2.71 Å and all at 6.33 Å", "energy_meV_per_magnetic_atom": 2.1}, {"order": "spins opposed in half of the Co–Co pairs at 2.71 Å and none at 6.33 Å", "energy_meV_per_magnetic_atom": 37}, {"order": "spins opposed in half of the Co–Co pairs at 2.71 Å and all at 6.33 Å", "energy_meV_per_magnetic_atom": 37}, {"order": "spins opposed in all of the Co–Co pairs at 2.71 Å and none at 6.33 Å (0.2 μB on Co)", "energy_meV_per_magnetic_atom": 78}]}, "structure": {"cell": {"a": 3.835, "c": 12.669}, "sites": [["Ra", "2a", 0, 0, 0], ["Co", "4d", 0, 0.5, 0.25], ["P", "4e", 0, 0, 0.3354]], "relaxed_in": "r²SCAN", "starting_structure": "a guess, made by putting other elements into another crystal's structure, with its cell estimated from like compounds, by learned potentials and a fit to DFT's volumes"}, "ground_state": {"method": "r²SCAN", "program": "dft", "energy_above_hull_meV_per_atom": 0}, "notes_on_the_results": {"notes": ["By their coarse meshes of k-points, the list's energies can be several meV off.", "The magnetic order is undecided, since the lowest states are too close to rank with confidence. One of them has opposed spins and no net moment, and the values are for another.", "This is the lowest state found from ten collinear starts. The list's distances and energies, per Co, are from rougher runs with fewer k-points, on the structure relaxed from parallel spins. With the full k-points, and relaxed only where that promised a gain, the best other state lies 1.8 meV per Co higher. The list leaves out further states, from +39 up."]}}